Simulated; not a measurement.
{"material": "amorphous Si₈₁Ta₁₂Ti₇ oxide", "family": "silicate, aluminate and oxynitride glasses", "design": {"Al": 0, "Mg": 0, "Sr": 0, "La": 0, "Y": 0, "Sc": 0, "Ta": 12, "Ti": 7, "nitrogen": 0}, "nominal_atomic_percent": {"Si": 26.47, "Ta": 3.92, "Ti": 2.29, "O": 67.32}, "method": "One small cell of this glass, which a learned potential quenched from the melt. r²SCAN in the DFT code relaxed the atoms without spin, in a cell whose volume the potential had set, and HSE06 was run on the result. A gap lies between a cell's highest filled and lowest empty levels at Γ, so tail and defect states count. The formation energy is from the elements' crystals and O₂ and N₂ molecules, with no correction. The quench is many orders of magnitude faster than any real melt's, and the glass has no hydrogen or pores, so a deposited film may be denser or lighter. This composition may crystallise or unmix when it is really melted.", "check_against_measurements": "None of these values has been checked against measurements.", "atoms_in_the_cell": {"O": 54, "Si": 21, "Ta": 4, "Ti": 1}, "shows_crystalline_order": false, "formation_energy_ev_per_atom": -2.935, "r2scan_gap_ev": 4.067, "hse06_gap_ev": 5.412, "relaxation": {"converged": true, "steps": 8, "energy_change_ev": -0.164, "largest_force_left_ev_per_angstrom": 0.029}, "structure_from_the_learned_potential": {"cubic_cell_side_angstrom": 10.793, "positions_angstrom": {"O": [[8.346, 7.842, 3.726], [5.183, 2.639, 1.293], [9.937, 0.983, 9.985], [4.706, 7.352, 4.789], [10.243, 9.1, 9.791], [10.524, 6.384, 10.43], [7.523, 1.449, 2.564], [2.04, 7.684, 8.988], [9.983, 10.669, 7.639], [3.677, 4.7, 0.997], [3.404, 9.56, 10.09], [5.679, 5.756, 10.411], [3.836, 0.658, 8.185], [6.11, 4.934, 2.07], [0.789, 1.272, 1.17], [1.211, 6.159, 6.623], [9.667, 7.999, 1.431], [6.39, 0.702, 7.292], [2.786, 2.845, 5.593], [0.342, 3.476, 10.295], [8.125, 5.124, 0.235], [3.435, 1.217, 10.695], [9.403, 2.872, 1.038], [1.405, 0.107, 9.115], [10.039, 0.936, 3.276], [0.864, 3.602, 3.923], [5.668, 1.744, 4.92], [5.669, 4.854, 5.35], [2.878, 9.243, 4.28], [0.371, 9.876, 5.255], [10.358, 5.134, 2.247], [8.345, 1.159, 5.091], [8.995, 3.376, 3.742], [0.333, 1.761, 5.801], [0.902, 9.815, 2.723], [3.647, 7.189, 0.273], [6.127, 10.323, 3.617], [4.651, 6.34, 7.164], [10.136, 5.432, 4.871], [7.154, 7.234, 1.414], [0.883, 7.518, 4.323], [9.663, 7.584, 6.072], [4.185, 3.716, 3.467], [3.272, 5.404, 9.162], [7.055, 7.043, 5.952], [5.727, 1.805, 9.605], [1.835, 1.268, 3.645], [1.328, 8.307, 0.586], [5.733, 0.209, 0.995], [7.864, 9.72, 1.84], [4.99, 9.728, 5.886], [2.992, 8.231, 6.647], [4.94, 2.902, 7.238], [7.985, 9.552, 5.724]], "Si": [[2.975, 0.209, 9.491], [4.763, 4.002, 2.003], [2.608, 8.215, 10.423], [8.242, 8.194, 2.137], [0.724, 0.623, 2.644], [5.569, 6.4, 5.813], [10.274, 4.372, 3.691], [10.604, 7.963, 0.127], [5.02, 1.46, 0.24], [10.602, 10.557, 9.141], [1.47, 2.373, 4.792], [1.272, 9.088, 4.133], [0.112, 6.694, 5.503], [6.76, 5.776, 0.84], [3.895, 8.659, 5.372], [5.226, 1.538, 8.073], [10.544, 2.081, 0.198], [8.692, 1.798, 3.599], [8.248, 7.975, 5.355], [4.045, 5.701, 10.561], [6.763, 0.039, 2.225]], "Ta": [[4.657, 3.23, 5.308], [6.472, 0.03, 5.477], [9.952, 4.726, 0.464], [2.769, 6.607, 7.65]], "Ti": [[10.015, 0.306, 5.894]]}}, "structure_relaxed_by_dft": {"cubic_cell_side_angstrom": 10.793, "positions_angstrom": {"O": [[8.323, 7.864, 3.736], [5.263, 2.692, 1.248], [9.894, 0.988, 10.033], [4.711, 7.348, 4.749], [10.219, 9.119, 9.817], [10.509, 6.408, 10.486], [7.553, 1.432, 2.564], [2.082, 7.738, 8.963], [10.031, 10.714, 7.675], [3.671, 4.693, 0.954], [3.447, 9.592, 10.116], [5.682, 5.773, 10.406], [3.816, 0.67, 8.213], [6.061, 4.992, 2.074], [0.81, 1.274, 1.164], [1.174, 6.162, 6.631], [9.716, 8.04, 1.483], [6.332, 0.709, 7.266], [2.809, 2.852, 5.564], [0.268, 3.476, 10.305], [8.088, 5.037, 0.237], [3.46, 1.247, 10.722], [9.426, 2.863, 1.145], [1.4, 0.129, 9.216], [10.087, 0.974, 3.278], [0.863, 3.583, 3.898], [5.719, 1.758, 4.883], [5.695, 4.825, 5.266], [2.865, 9.245, 4.26], [0.367, 9.906, 5.243], [10.303, 5.123, 2.27], [8.39, 1.067, 5.084], [8.986, 3.349, 3.828], [0.365, 1.798, 5.798], [0.897, 9.816, 2.715], [3.653, 7.192, 0.259], [6.169, 10.315, 3.624], [4.57, 6.229, 7.06], [10.132, 5.424, 4.874], [7.211, 7.211, 1.39], [0.855, 7.542, 4.346], [9.625, 7.559, 6.078], [4.175, 3.666, 3.43], [3.274, 5.436, 9.142], [7.028, 6.976, 5.936], [5.732, 1.811, 9.593], [1.866, 1.243, 3.65], [1.344, 8.346, 0.556], [5.744, 0.23, 0.996], [7.858, 9.715, 1.801], [4.973, 9.726, 5.848], [2.988, 8.199, 6.6], [4.924, 2.886, 7.203], [7.894, 9.475, 5.798]], "Si": [[2.982, 0.236, 9.535], [4.749, 4.018, 1.983], [2.643, 8.243, 10.413], [8.254, 8.195, 2.139], [0.748, 0.633, 2.64], [5.541, 6.353, 5.754], [10.255, 4.343, 3.709], [10.613, 7.986, 0.146], [5.046, 1.489, 0.242], [10.597, 10.583, 9.194], [1.507, 2.376, 4.763], [1.259, 9.102, 4.131], [0.084, 6.695, 5.511], [6.754, 5.768, 0.832], [3.899, 8.638, 5.335], [5.201, 1.552, 8.078], [10.515, 2.085, 0.246], [8.718, 1.774, 3.606], [8.205, 7.939, 5.366], [4.052, 5.708, 10.538], [6.774, 0.039, 2.224]], "Ta": [[4.687, 3.21, 5.286], [6.482, 0.003, 5.489], [9.917, 4.726, 0.483], [2.751, 6.61, 7.635]], "Ti": [[10.079, 0.358, 5.936]]}}, "run_times": ["a learned potential's quench at 7 K/ps in LAMMPS, 4 melts to a run, 4 runs (401 atoms): 3,520 to 3,605 s each on 4 vCPUs (AMD EPYC).", "a learned potential's quench of 6 small cells in LAMMPS (80 atoms): 191 s on 4 vCPUs (AMD EPYC).", "r²SCAN relaxation, 6 runs (79 to 80 atoms): 71 to 114 s each on 16 vCPUs (Intel Xeon).", "r²SCAN single point, 6 runs (79 to 80 atoms): 8 to 13 s each on 16 vCPUs (Intel Xeon).", "HSE06 single point, 6 runs (79 to 80 atoms): 19 to 44 s each on 16 vCPUs (Intel Xeon)."]}